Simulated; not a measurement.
{"subject": "a clean grain boundary", "material": "Si (diamond)", "boundary": "Σ3 (112)[1-10] symmetric tilt boundary", "method": "Plane-wave PAW DFT in our DFT code, at 0 K, without vibrations or spin–orbit coupling. The cell is a periodic bicrystal of 112 atoms, with two equivalent boundaries about 16 Å apart. r²SCAN relaxed its atoms (to 0.01 eV/Å, from a shaken start in place of the program's test for saddles) and its third vector, with the other two held at r²SCAN's bulk lattice. The boundary's energy is the bicrystal's excess over the perfect crystal, on the same k-points in the plane. The work of separation is the energy to part one boundary into two faces in the same repeat, so it has no plastic work and no larger reconstruction. The faces are as the cut leaves them, and may keep part of the boundary. r²SCAN relaxed the faces on a coarser mesh, and their energy is on the bicrystal's. The values in HSE06 and PBEsol are single points on r²SCAN's structures, scaled evenly to each method's own bulk volume. The bicrystal's mesh has 8 k-points (5 in HSE06), a Gaussian smearing of 0.01 eV is extrapolated to none, and the smooth cutoff's middle is 450 eV in r²SCAN, 300 eV in HSE06 and 450 eV in PBEsol. The search for lower electronic states was on for these energies.", "search": "Potentials only proposed the structures. 14,208 trials, many with annealing, varied the grains' slide and the boundary's number of atoms, in repeats of up to 3 coincidence cells. Most ran on Tersoff's and Kumagai's potentials for silicon, scaled to this lattice, and the learned potential PET-MAD ranked the best. The first two searches, which were independent, ended on the same energy. r²SCAN relaxed 2 candidates, and this is the lowest that ended soundly, or the simplest within 0.003 J/m² plus 0.7% of it. The cut is the weakest that the potential found among 79 flat and wavy ones, with the two weakest compared in r²SCAN.", "lab_check": "Our energies of semiconductors' boundaries have no lab check, as we found no usable measurement in Si or Ge.", "our_tests": "These are of samples from all our crystals. Of 62 boundaries searched again, about three times as long and from other seeds, 4 fell by 3 to 5% in energy and no other by over 1%. In 30, grains 1.7 times as thick changed the energy by 1.3% on average (at most 6.5%), and the excess volume by 0.03 Å (10% of its mean). Relaxing 13 again, with no symmetry and the program's own tolerances and test for saddles, left 12 within 0.5%, while one grain of the other transformed. On six, VASP's r²SCAN was within 3% of our DFT code's in the work of separation, and in the energy within 4%, or 0.003 J/m² for a twin of 0.02.", "doubts": ["Its work of separation is an upper bound, as a larger repeat or a further search may find a weaker cut.", "Some of these results are doubtful; see the notes after them."], "geometry": {"relation": "The upper grain is the lower one turned by 180° about the boundary's normal.", "disorientation_deg": 60.0, "lower_grain's_directions": {"x": "[1-10]", "y": "[11-1]"}, "r²SCAN_lattice_constants_A": [5.444, 5.444, 5.444], "in_series": ["symmetric tilt about [1-10], at 70.5° (the tilt angle, which is 0° on (001))", "symmetric tilt about [-111], at 60.0° (the tilt angle, which is 0° on (110))", "the misorientation of the (111) twin, on other planes through [1-10], at 90.0° (the plane's inclination to (111))"]}, "boundary_energy_J_m2": {"r²SCAN": 0.426, "HSE06": 0.401, "PBEsol": 0.346}, "work_of_separation_J_m2": {"r²SCAN": 2.94, "HSE06": 2.97, "PBEsol": 2.73}, "agreement": "The methods agree on the sign of the boundary's energy, and span 19% of r²SCAN's value. The methods agree on the sign of the work of separation, and span 8% of r²SCAN's value.", "in_the_RPA": {"method": "The RPA on r²SCAN's orbitals, structure and lattice, with a screening cutoff of 400 eV, beside r²SCAN on the same coarse mesh. Its convergence wasn't tested.", "mesh": [2, 2, 1], "boundary_energy_J_m2": {"RPA": 0.492, "r²SCAN": 0.412}}, "r²SCAN_form": {"about": "A bond joins atoms within 2.95 Å. An atom is disturbed if its nearest shells, of twelve or more atoms, lie, as a root mean square, over a tenth of the shortest bond from their places in either grain. A hole's radius is the distance from its middle to the nearest nucleus. Counts are for one boundary.", "excess_volume_A3_per_A2": 0.39, "repeat_in_coincidence_cells": 2, "repeat's_area_A2": 72.6, "the_boundary's_plane_is": "no mirror or glide plane", "disturbed_atoms_per_nm2": 46.8, "net_bonds_missing_per_nm2": 0.0, "bonds_cut_in_separation_per_nm2": 11.0, "shortest_distances_A": {"bicrystal": {"Si–Si": 2.3}, "bulk": {"Si–Si": 2.36}}, "roomiest_hole's_radius_A": {"bicrystal": 3.09, "bulk": 2.36}}, "r²SCAN_sites": {"about": "The 12 most disturbed of the boundary's unlike sites, and then the bulk's.", "columns": ["element", "height_over_the_boundary_A", "in_each_repeat", "bonds", "shortest_bond_A", "mean_bond_A", "voronoi_volume_A3"], "rows": [["Si", 0.08, 2, 4, 2.36, 2.38, 22.6], ["Si", -2.02, 2, 4, 2.38, 2.41, 22.8], ["Si", -0.88, 1, 4, 2.32, 2.35, 20.1], ["Si", -0.89, 1, 4, 2.35, 2.37, 20.7], ["Si", 1.73, 2, 4, 2.38, 2.4, 22.2], ["Si", -0.48, 2, 4, 2.34, 2.37, 20.9], ["Si", 0.44, 1, 4, 2.37, 2.4, 22.5], ["Si", 0.49, 1, 4, 2.32, 2.36, 20.0], ["Si", -2.23, 2, 4, 2.34, 2.37, 21.9], ["Si", 1.68, 2, 4, 2.34, 2.36, 21.5], ["Si", -3.24, 1, 4, 2.33, 2.34, 20.6], ["Si", -3.21, 1, 4, 2.34, 2.35, 20.4], ["Si", "bulk", null, 4, 2.36, 2.36, 20.2]]}, "band_edges_eV": {"about": "The bicrystal's levels are of its sampled k-points alone, which can miss their extremes by tenths of an eV, and a level within about 0.05 eV of an edge can't be told from it. The grains' edges are the perfect crystal's, aligned by the potentials at the atoms in their middles, and where the grains differ, the edge nearer to midgap is taken, and their offset alone narrows the cell's gap. A level beyond its edge, or a gap wider than the crystal's, comes from that sampling or the thin grains, and means only that no level was found in the gap there.", "r²SCAN": {"gap": 1.13, "the_perfect_crystal's_gap": 0.8, "highest_filled_level_over_the_valence_edge": -0.16, "lowest_empty_level_over_the_conduction_edge": 0.17}, "HSE06": {"gap": 1.49, "the_perfect_crystal's_gap": 1.14, "highest_filled_level_over_the_valence_edge": -0.16, "lowest_empty_level_over_the_conduction_edge": 0.19}, "PBEsol": {"gap": 0.83, "the_perfect_crystal's_gap": 0.5, "highest_filled_level_over_the_valence_edge": -0.17, "lowest_empty_level_over_the_conduction_edge": 0.16}}, "r²SCAN_other_forms": [{"repeat_in_coincidence_cells": 2, "boundary_energy_J_m2": 0.456, "excess_volume_A3_per_A2": 0.38}], "r²SCAN_structure": {"about": "The relaxed bicrystal, in Cartesian Å. One boundary lies at z = 15.95, and the other at about 0.", "cell": [[7.699, 0.0, 0.0], [3.85, 9.43, 0.0], [0.0, 0.0, 31.896]], "atoms": ["Si 4.71 0.81 0.08", "Si 1.07 0.82 0.08", "Si 6.74 2.03 0.44", "Si 2.89 2.27 0.49", "Si 4.88 6.32 1.68", "Si 8.60 6.32 1.68", "Si 5.51 8.61 1.72", "Si 7.97 8.61 1.73", "Si 6.74 2.99 2.67", "Si 2.89 3.18 2.69", "Si 2.89 5.58 2.74", "Si 6.74 5.37 2.78", "Si 0.99 2.33 3.81", "Si 4.79 2.33 3.82", "Si 4.89 9.41 3.86", "Si 8.58 9.41 3.89", "Si 10.60 8.63 4.90", "Si 2.89 6.28 4.98", "Si 6.73 6.22 4.99", "Si 6.72 8.59 5.08", "Si 8.67 3.12 6.02", "Si 4.81 3.11 6.04", "Si 8.67 5.47 6.09", "Si 4.80 5.47 6.10", "Si 6.75 2.34 7.13", "Si 2.88 2.32 7.14", "Si 10.61 9.41 7.17", "Si 6.72 9.39 7.28", "Si 8.69 8.61 8.29", "Si 8.67 6.26 8.31", "Si 4.81 6.25 8.33", "Si 4.79 8.60 8.39", "Si 6.75 3.13 9.34", "Si 2.87 3.12 9.34", "Si 6.75 5.50 9.44", "Si 2.88 5.49 9.45", "Si 4.82 2.31 10.36", "Si 0.96 2.27 10.41", "Si 8.68 9.40 10.50", "Si 4.80 9.37 10.66", "Si 6.77 6.30 11.69", "Si 2.86 6.30 11.69", "Si 6.81 8.66 11.75", "Si 10.52 8.66 11.78", "Si 4.81 3.20 12.49", "Si 8.66 3.01 12.60", "Si 4.81 5.52 12.71", "Si 8.66 5.37 12.73", "Si 2.96 2.43 13.72", "Si 6.66 2.43 13.72", "Si 3.58 0.14 13.92", "Si 6.04 0.15 13.93", "Si 4.81 5.44 15.06", "Si 8.66 5.28 15.07", "Si 6.69 4.04 15.47", "Si 2.93 4.04 15.47", "Si 6.84 8.62 16.03", "Si 10.48 8.61 16.03", "Si 4.81 7.40 16.39", "Si 8.66 7.16 16.44", "Si 6.67 3.11 17.62", "Si 2.95 3.11 17.63", "Si 6.04 0.82 17.67", "Si 3.58 0.82 17.68", "Si 4.81 6.44 18.62", "Si 8.66 6.25 18.64", "Si 8.66 3.85 18.68", "Si 4.81 4.06 18.72", "Si 10.56 7.10 19.76", "Si 6.76 7.10 19.77", "Si 6.66 0.02 19.81", "Si 2.97 0.02 19.83", "Si 0.95 0.79 20.85", "Si 8.66 3.15 20.93", "Si 4.82 3.21 20.94", "Si 4.83 0.84 21.03", "Si 2.88 6.31 21.97", "Si 6.74 6.32 21.99", "Si 2.88 3.96 22.04", "Si 6.75 3.96 22.05", "Si 4.80 7.09 23.08", "Si 8.67 7.11 23.08", "Si 0.94 0.02 23.12", "Si 4.83 0.04 23.23", "Si 2.86 0.82 24.24", "Si 2.88 3.17 24.26", "Si 6.74 3.18 24.28", "Si 6.76 0.83 24.34", "Si 4.80 6.30 25.28", "Si 8.68 6.31 25.29", "Si 4.80 3.93 25.39", "Si 8.67 3.94 25.40", "Si 6.73 7.12 26.31", "Si 10.59 7.16 26.36", "Si 2.87 0.03 26.45", "Si 6.75 0.06 26.61", "Si 4.78 3.13 27.64", "Si 8.69 3.13 27.64", "Si 4.74 0.77 27.70", "Si 1.03 0.77 27.73", "Si 6.74 6.23 28.44", "Si 2.89 6.42 28.54", "Si 6.74 3.91 28.66", "Si 2.89 4.06 28.68", "Si 8.59 6.99 29.66", "Si 4.89 7.00 29.67", "Si 7.97 9.28 29.86", "Si 5.51 9.28 29.87", "Si 6.74 3.99 31.01", "Si 2.89 4.15 31.02", "Si 4.86 5.39 31.42", "Si 8.62 5.39 31.42"]}, "notes_on_the_results": {"doubts": ["Few or none of the search's random starts led straight to this form, so a lower one may well exist.", "The boundaries' dipoles leave a field in the grains, of about 0.1 V across one, which shifts this cell's levels.", "In HSE06 the cleaved cell is spin-polarised."]}, "run_times": ["search for the boundary's low forms, on Tersoff's potential for silicon (in LAMMPS) and the learned potential PET-MAD, 5 runs: 1,215 to 1,478 s each on 16 vCPUs (AMD EPYC, Intel Xeon).", "search for the boundary's low forms, on Kumagai's potential for silicon (in LAMMPS) and the learned potential PET-MAD, 3 runs: 1,245 to 1,454 s each on 16 vCPUs (AMD EPYC).", "r²SCAN relaxation of the bulk, in our DFT code (2 atoms): 4 s on 16 vCPUs (AMD EPYC).", "r²SCAN relaxation of one form of the boundary, with single points of it and of the perfect crystal, in our DFT code, 2 runs (112 atoms): 54 s each on 16 vCPUs (AMD EPYC).", "search for the boundary's lowest vacancy and self-interstitial, on the search's potentials (224 atoms): 87 s on 16 vCPUs (Intel Xeon).", "r²SCAN relaxation of the boundary's supercell, in our DFT code, 2 runs (224 atoms): 31 to 42 s each on 16 vCPUs (AMD EPYC).", "search for the weakest cut, on the learned potential PET-MAD (112 atoms): 102 s on 16 vCPUs (AMD EPYC).", "r²SCAN relaxation and single point of the cleaved cell, in our DFT code, 2 runs (112 atoms): 314 to 1,076 s each on 16 vCPUs (AMD EPYC).", "r²SCAN single points of the bicrystal and the perfect crystal, in our DFT code, 2 runs (112 atoms): 61 to 107 s each on 16 vCPUs (AMD EPYC).", "HSE06 relaxation of the bulk, in our DFT code (2 atoms): 17 s on 16 vCPUs (AMD EPYC).", "HSE06 single points of the bicrystal and the perfect crystal, in our DFT code (112 atoms): 30 s on one H200.", "HSE06 single point of the cleaved cell, in our DFT code (112 atoms): 42 s on one H200.", "PBEsol relaxation of the bulk, in our DFT code (2 atoms): 4 s on 16 vCPUs (AMD EPYC).", "PBEsol single points of the bicrystal and the perfect crystal, in our DFT code (112 atoms): 69 s on 16 vCPUs (AMD EPYC).", "PBEsol single point of the cleaved cell, in our DFT code (112 atoms): 85 s on 16 vCPUs (AMD EPYC).", "r²SCAN and RPA single points of the bicrystal and the perfect crystal, in our DFT code (116 atoms): 5,449 s on one H200."]}